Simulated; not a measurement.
{"subject": "Diffusion of C as an interstitial along the coincidence interface of Si-terminated CoSi2(111) with Si-terminated 3C-SiC(111)", "series": ["Interstitials diffusing along the coincidence interface of Si-terminated CoSi2(111) with Si-terminated 3C-SiC(111), in which the moving element changes", "Diffusion of C as an interstitial along interfaces of CoSi2 (fluorite), in which the liner or cap changes"], "method": "Plane-wave PAW r²SCAN, at a cutoff of 510 eV, with no spin–orbit coupling, zero-point energy, tunnelling or entropy. The periodic cell has 212 sites and one defect, 11.3 Å from its images. Its size is fixed, as are the atoms at its second interface, 12.5 Å away through the CoSi2 and 10.1 Å on the other side. The perfect crystal's cell has 96 sites, and meshes that are about as dense. A learned potential proposed the defect's forms and the hops between them, some of several atoms at once, from 4.5 Å into the CoSi2, where heights are negative, to 1.0 Å beyond the interface. The guest wasn't tried on the sites of the SiC or inside that, where it may lie lower. An optimiser of ours then relaxed on r²SCAN's forces the forms that might be lowest, and the forms and saddles of the lowest routes, aiming at 0.03 eV/Å, on 4 k-points and with a Gaussian smearing of 0.25 eV. Those runs had no spin. Hops in which atoms pass from site to site in a ring round the cell, or that take an antisite about half its width from the rest of the defect, were left out. Each relaxed hop was traced from end to end, in steps that move no atom by more than about 1 Å, so a short one may have no points but its ends and its top. No frequencies were calculated. Each energy is a single point on 25 k-points, with a search for lower electronic states, extrapolated from a smearing of 0.15 eV. There the program solves a few k-points and interpolates to the rest, and the search's trials take a coarser mesh. The other methods are such single points on r²SCAN's deciding structures, on 25 k-points, scaled to their own volume of CoSi2: PBEsol (390 eV, lengths × 0.9993) and RPBE (390 eV, lengths × 1.0144). Lengths, charges and moments are r²SCAN's. A route is a chain of hops that carries C on without end, at least partly along the named direction, and its migration barrier is its highest point over that defect's lowest form. Each migration barrier counts from the lowest state in its own cell, so where the interface binds the mover it can have a higher one than the crystal and still carry more.", "known_errors": "In random cases without a gap, a second search, twice as hard and on another potential, changed the easiest direction's value by 0.03 eV on average (2% of the mean value), and by over 0.1 eV in 4 of 32, and the other direction's by 0.02 eV on average (1% of the mean value), and by over 0.1 eV in 3 of 32. In tests, mostly of metals' grain boundaries, a new search in a cell of about twice the area changed the easiest direction's value by 0.15 eV on average (8% of the mean value), and by over 0.1 eV in 7 of 12, and the other direction's by 0.13 eV on average (6% of the mean value), and by over 0.1 eV in 3 of 11. One ordered boundary or interface at 0 K isn't a real one, which is more disordered and has many routes. ", "lab_check": "This sort missed its lab check, of activation energies along wires' interfaces. Differences between liners or caps were off by 0.39 eV, or 128% of their measured size. Real liners and caps are often amorphous, and ours are crystals.", "clean_interface": {"method": "r²SCAN", "surface_cells_of_wire_and_partner": [9, 13], "angle_between_their_shortest_lattice_vectors_deg": 13.9, "wire_strain_percent": 0, "partner_principal_strains_percent": [1.5, 1.5], "wire_thickness_A": 12.5, "partner_thickness_A": 10.2, "wire_atoms_in_a_full_layer": 27, "wire_atoms_added_at_the_interface": 0, "wires_outer_layers": [{"atoms": 27, "spacing_from_the_partners_first_layer_A": 2.81}], "pairs_across_the_interface": {"Co-C": {"shortest_A": 3.48}, "Co-Si": {"shortest_A": 2.53, "within_2.84_A": {"pairs_per_nm2": 5.4, "mean_A": 2.58}}, "Si-C": {"shortest_A": 2.94}, "Si-Si": {"shortest_A": 2.36, "within_2.66_A": {"pairs_per_nm2": 8.2, "mean_A": 2.46}}}, "a_layer_of_the_wire": "It has 3 planes, over which its values are means. The outermost plane is 2.18 Å from the partner's first layer.", "work_of_separation_J_m2": 2.98, "work_of_parting_one_layer_within_the_wire_J_m2": 3.09, "found_by": "learned potentials' searches over translations and the number of the wire's formula units, with the lowest forms relaxed in r²SCAN. The orientation and termination were chosen, and the interface was kept sharp."}, "doubts": ["Some of these results are doubtful; see the notes after them."], "in_the_perfect_crystal": [{"defect": "C as an interstitial", "searched": {"PET-MAD": {"starts": 29, "forms": 5, "paths": 124}, "r²SCAN": {"forms": 5, "paths": 1, "further_tops_looked_at": 5}}, "forms": [{"form": "A", "C": {"neighbours_A": {"Si": [2.11, 2.12, 2.13, 2.13, 2.23, 2.57, 2.57, 2.63]}, "next_atom_beyond_those_A": 3.49, "Voronoi_volume_A3": 10.4, "Bader_charge_e": -2.27}, "antisites": ["C on Co"], "atoms_between_sites": ["Co"], "host_atoms_well_off_their_sites": 1, "over_the_lowest_form_eV": {"r²SCAN": 0.0}}, {"form": "B", "C": {"neighbours_A": {"Si": [1.74, 1.74], "Co": [1.81, 1.82]}, "next_atom_beyond_those_A": 3.02, "Voronoi_volume_A3": 10.2, "Bader_charge_e": -2.05}, "over_the_lowest_form_eV": {"r²SCAN": 0.9}}, {"form": "C", "C": {"neighbours_A": {"Si": [1.75, 2.14, 2.31, 2.33], "Co": [2.04, 2.04, 2.1]}, "next_atom_beyond_those_A": 2.87, "Voronoi_volume_A3": 9.1, "Bader_charge_e": -1.87}, "over_the_lowest_form_eV": {"r²SCAN": 1.46}}], "main_hops": [{"hop": 1, "between_forms": ["B", "C"], "atoms_that_move_A": [["C", 1.1]], "C_at_the_top": {"neighbours_A": {"Si": [1.73, 1.97, 2.09], "Co": [1.87, 2.25]}, "next_atom_beyond_those_A": 2.53, "Voronoi_volume_A3": 10.1, "Bader_charge_e": -2.06}, "top_over_its_two_ends_eV": {"r²SCAN": [0.62, 0.06]}, "top_over_the_lowest_form_eV": {"r²SCAN": 1.52}}], "lowest_route_in_any_direction": {"hops_in_a_repeat": 4, "repeat_A": 3.76, "highest_hop": 1, "migration_barrier_eV": {"r²SCAN": 1.52, "PBEsol": 1.54, "RPBE": 1.18}}}], "at_the_interface": [{"defect": "C as an interstitial", "searched": {"PET-MAD": {"starts": 148, "forms": 87, "paths": 696}, "r²SCAN": {"forms": 13, "paths": 14, "further_tops_looked_at": 30}}, "forms": [{"form": "A", "C": {"height_A": -0.68, "neighbours_A": {"Si": [1.82, 1.91, 1.94], "Co": [2.02, 2.02]}, "next_atom_beyond_those_A": 2.77, "Voronoi_volume_A3": 9.2, "Bader_charge_e": -2.37}, "over_the_lowest_form_eV": {"r²SCAN": 0.0}}, {"form": "B", "C": {"height_A": -0.74, "neighbours_A": {"Si": [1.91, 1.95, 1.97], "Co": [1.93, 2.16]}, "next_atom_beyond_those_A": 2.58, "Voronoi_volume_A3": 9.5, "Bader_charge_e": -2.29}, "atoms_between_sites": ["C", "Co", "Si"], "host_atoms_well_off_their_sites": 2, "over_the_lowest_form_eV": {"r²SCAN": 1.5}}, {"form": "C", "C": {"height_A": -0.51, "neighbours_A": {"Si": [1.77, 1.89, 1.89], "Co": [1.89]}, "next_atom_beyond_those_A": 2.69, "Voronoi_volume_A3": 10.5, "Bader_charge_e": -2.38}, "atoms_between_sites": ["C", "Co"], "host_atoms_well_off_their_sites": 1, "over_the_lowest_form_eV": {"r²SCAN": 1.96}}, {"form": "D", "C": {"height_A": -0.48, "neighbours_A": {"Co": [1.76], "Si": [1.82, 1.98, 2.0]}, "next_atom_beyond_those_A": 2.4, "Voronoi_volume_A3": 10.5, "Bader_charge_e": -2.19}, "over_the_lowest_form_eV": {"r²SCAN": 1.99}}, {"form": "E", "C": {"height_A": -1.41, "neighbours_A": {"Co": [1.77, 1.85], "Si": [1.83, 1.9]}, "next_atom_beyond_those_A": 2.77, "Voronoi_volume_A3": 10.9, "Bader_charge_e": -1.82}, "atoms_between_sites": ["C", "Si"], "host_atoms_well_off_their_sites": 1, "over_the_lowest_form_eV": {"r²SCAN": 2.11}}, {"form": "F", "C": {"height_A": -1.65, "neighbours_A": {"Si": [1.84, 1.91, 1.97], "Co": [1.86, 2.2]}, "next_atom_beyond_those_A": 2.73, "Voronoi_volume_A3": 10.5, "moment_muB": 0.05}, "atoms_between_sites": ["C", "Co", "Co", "Si"], "host_atoms_well_off_their_sites": 3, "over_the_lowest_form_eV": {"r²SCAN": 2.44}}], "main_hops": [{"hop": 1, "between_forms": ["D", "E"], "atoms_that_move_A": [["C", 1.75], ["Si", 0.98]], "C_at_the_top": {"height_A": -1.21, "neighbours_A": {"Co": [1.79, 1.85], "Si": [1.81, 1.89]}, "next_atom_beyond_those_A": 2.75, "Voronoi_volume_A3": 10.4, "Bader_charge_e": -1.92}, "top_over_its_two_ends_eV": {"r²SCAN": [0.14, 0.01]}, "top_over_the_lowest_form_eV": {"r²SCAN": 2.13}}, {"hop": 2, "between_forms": ["E", "F"], "atoms_that_move_A": [["C", 1.12], ["Si", 1.11], ["Co", 1.06], ["Si", 0.9], ["Co", 0.89]], "C_at_the_top": {"height_A": -1.09, "neighbours_A": {"Si": [1.83, 1.87], "Co": [1.84, 1.92]}, "next_atom_beyond_those_A": 2.3, "Voronoi_volume_A3": 9.7}, "top_over_its_two_ends_eV": {"r²SCAN": [0.47, 0.14]}, "top_over_the_lowest_form_eV": {"r²SCAN": 2.58}}, {"hop": 3, "between_forms": ["C", "F"], "atoms_that_move_A": [["C", 3.73], ["Co", 0.99], ["Co", 0.82]], "C_at_the_top": {"height_A": -0.3, "neighbours_A": {"Si": [1.86, 1.93, 2.03], "Co": [1.88]}, "next_atom_beyond_those_A": 2.41, "Voronoi_volume_A3": 10.1, "Bader_charge_e": -2.22}, "top_over_its_two_ends_eV": {"r²SCAN": [1.06, 0.57]}, "top_over_the_lowest_form_eV": {"r²SCAN": 3.01}}, {"hop": 4, "between_forms": ["B", "C"], "atoms_that_move_A": [["C", 2.6], ["Co", 1.02], ["Si", 0.91], ["Co", 0.81]], "C_at_the_top": {"height_A": -0.18, "neighbours_A": {"Co": [1.84], "Si": [1.89, 1.92, 2.1]}, "next_atom_beyond_those_A": 2.34, "Voronoi_volume_A3": 9.4, "Bader_charge_e": -2.11}, "top_over_its_two_ends_eV": {"r²SCAN": [1.6, 1.14]}, "top_over_the_lowest_form_eV": {"r²SCAN": 3.1}}], "lowest_route_along_[-101]": {"highest_hop": 4, "migration_barrier_eV": {"r²SCAN": 3.1, "PBEsol": 2.85, "RPBE": 2.81}}, "lowest_route_along_[1-21]": {"highest_hop": 4, "migration_barrier_eV": {"r²SCAN": 3.1, "PBEsol": 2.85, "RPBE": 2.81}}}], "result": {"in the perfect crystal": {"migration_barrier_eV": {"r²SCAN": 1.52, "PBEsol": 1.54, "RPBE": 1.18}}, "along [-101]": {"migration_barrier_eV": {"r²SCAN": 3.1, "PBEsol": 2.85, "RPBE": 2.81}}, "along [1-21]": {"migration_barrier_eV": {"r²SCAN": 3.1, "PBEsol": 2.85, "RPBE": 2.81}}, "segregation_energy_eV_negative_if_bound": {"r²SCAN": -2.0, "PBEsol": -1.68, "RPBE": -1.95}, "easiest_top_over_the_lowest_state_in_the_perfect_crystal_eV": {"r²SCAN": 1.1, "PBEsol": 1.17, "RPBE": 0.86}, "easiest_direction_less_the_perfect_crystal_eV": {"r²SCAN": 1.58, "PBEsol": 1.31, "RPBE": 1.63}, "agreement": "The methods agree on the sign. In r²SCAN, PBEsol and RPBE the migration barrier is higher along the interface. They span 0.32 eV, or 20% of the largest.", "with_the_segregation_energy_counted": {"about": "That difference plus the segregation energy is the change in the activation energy of the flux that this defect carries, while it's dilute and in equilibrium with the perfect crystal. A strongly bound one soon fills its sites, and then gains less. Another defect may carry more.", "easiest_direction_less_the_perfect_crystal_eV": {"r²SCAN": -0.42, "PBEsol": -0.37, "RPBE": -0.32}, "agreement": "The methods agree on the sign. In r²SCAN, PBEsol and RPBE that flux has a lower activation energy along the interface. They span 0.10 eV, or 24% of the largest."}, "log10_rates": {"about": "The common logarithm of (kT/h) exp(−E/kT), per second, with that migration barrier as E. The prefactor is assumed, and entropies and correlation are left out, so it may be off by a few powers of ten. It's for a defect that is already there.", "at_100_C": {"easiest direction": {"r²SCAN": -29.0, "PBEsol": -25.6, "RPBE": -25.1, "spread": 3.9}, "perfect crystal": {"r²SCAN": -7.6, "PBEsol": -7.9, "RPBE": -3.0, "spread": 4.9}}, "at_400_C": {"easiest direction": {"r²SCAN": -10.1, "PBEsol": -8.2, "RPBE": -7.9, "spread": 2.2}, "perfect crystal": {"r²SCAN": 1.8, "PBEsol": 1.6, "RPBE": 4.3, "spread": 2.7}}}}, "structures": {"of": "C as an interstitial, at the interface, relaxed in r²SCAN", "cell_A": [[11.2757, 0.0, 0.0], [-5.6379, 9.765, 0.0], [0.0, 0.0, 22.6216]], "interface_at_z_A": 11.31, "symbols": "Si Si Si Si Si Si Si Si Si Co Co Co Co Co Co Co Co Co Si Si Si Si Si Si Si Si Si Si Si Si Si Si Si Si Si Si Si Si Si Si C C C C C C C C C C C C C Si Si Si Si Si Si Si Si Si Co Co Co Co Co Co Co Co Co Si Si Si Si Si Si Si Si Si Si Si Si Si Si Si Si Si Si Co Co Co Co Co Co Co Co Co Si Si Si Si Si Si Si Si Si Si Si Si Si Si Si Si Si Si Co Co Co Co Co Co Co Co Co Si Si Si Si Si Si Si Si Si Si Si Si Si Si Si Si Si Si Si Si Si Si C C C C C C C C C C C C C Si Si Si Si Si Si Si Si Si Si Si Si Si C C C C C C C C C C C C C Si Si Si Si Si Si Si Si Si Si Si Si Si C C C C C C C C C C C C C C", "lowest_form_A": [[0.0, 0.0, 22.28], [-1.45, 3.33, 22.35], [-3.43, 6.1, 22.3], [-2.02, 9.36, 22.35], [2.08, 3.74, 22.3], [0.0, 6.51, 22.53], [1.36, 9.69, 22.3], [5.64, 3.26, 22.18], [3.49, 6.84, 22.35], [3.52, 9.18, 0.22], [7.62, 2.18, 0.18], [5.58, 5.51, 0.18], [-4.07, 8.22, 0.22], [0.56, 2.13, 0.22], [-1.73, 5.23, 0.85], [-0.24, 8.65, 0.85], [3.72, 2.08, 0.18], [1.98, 5.65, 0.85], [9.61, 1.35, 1.14], [7.44, 4.28, 1.16], [5.31, 7.64, 1.14], [2.0, 0.78, 1.14], [0.26, 4.25, 1.18], [-2.08, 7.42, 1.18], [5.62, 1.18, 1.16], [3.86, 4.31, 1.16], [1.83, 7.86, 1.18], [9.04, 2.17, 20.0], [0.0, 0.0, 19.83], [0.77, 2.98, 19.95], [-3.44, 7.62, 19.95], [3.0, 0.85, 20.0], [3.9, 3.78, 19.94], [-1.33, 5.28, 19.96], [-0.4, 8.28, 19.96], [6.06, 1.49, 19.94], [6.96, 4.5, 19.94], [1.74, 5.97, 19.96], [2.68, 8.94, 19.95], [4.88, 6.74, 20.0], [-0.99, 3.49, 20.52], [1.18, 1.27, 20.56], [2.13, 4.2, 20.49], [-2.11, 8.88, 20.52], [4.35, 2.07, 20.63], [5.26, 4.96, 20.63], [0.0, 6.51, 20.6], [0.94, 9.51, 20.49], [7.31, 2.73, 20.63], [-3.06, 5.83, 20.49], [3.12, 7.15, 20.52], [9.59, 0.39, 20.56], [6.15, 8.11, 20.56], [-3.89, 8.54, 2.62], [0.12, 2.12, 2.62], [-1.99, 5.43, 2.99], [-0.01, 8.66, 3.0], [3.71, 2.12, 2.61], [1.8, 5.34, 2.99], [3.68, 8.81, 2.63], [7.52, 2.15, 2.61], [5.59, 5.44, 2.61], [5.48, 7.59, 3.41], [9.44, 1.16, 3.41], [7.41, 4.31, 3.44], [-1.95, 7.6, 3.47], [1.89, 0.95, 3.41], [-0.1, 4.28, 3.45], [1.88, 7.56, 3.44], [5.62, 1.09, 3.42], [3.72, 4.28, 3.42], [-0.05, -0.03, 4.29], [9.3, 3.24, 4.32], [7.38, 6.51, 4.26], [3.74, -0.01, 4.3], [1.84, 3.14, 4.25], [-0.06, 6.48, 4.31], [7.54, 0.03, 4.24], [5.58, 3.22, 4.22], [3.72, 6.45, 4.3], [-1.95, 7.55, 5.78], [1.79, 1.01, 5.77], [-0.06, 4.3, 5.77], [1.81, 7.57, 5.76], [5.56, 1.04, 5.74], [3.68, 4.32, 5.74], [5.55, 7.58, 5.76], [9.36, 1.06, 5.76], [7.48, 4.31, 5.76], [-3.81, 6.48, 6.56], [-0.09, -0.05, 6.66], [-1.9, 3.22, 6.6], [-0.06, 6.47, 6.57], [-1.96, 9.7, 6.58], [1.8, 3.21, 6.53], [3.67, 6.49, 6.57], [1.79, 9.73, 6.52], [5.58, 3.23, 6.48], [-3.85, 8.63, 7.4], [-0.03, 2.11, 7.41], [-1.93, 5.38, 7.38], [-0.08, 8.63, 7.36], [3.71, 2.13, 7.16], [1.8, 5.38, 7.36], [3.62, 8.64, 7.37], [7.46, 2.14, 7.2], [5.56, 5.39, 7.21], [-0.08, 6.46, 8.83], [-1.98, 9.65, 8.82], [1.84, 3.26, 8.82], [3.61, 6.52, 8.83], [7.33, -0.03, 8.81], [5.58, 3.25, 8.75], [7.5, 6.43, 8.84], [-0.24, -0.12, 8.93], [-1.83, 3.21, 8.87], [-1.82, 5.32, 9.8], [-3.95, 8.54, 9.78], [0.08, 2.03, 9.82], [1.8, 5.44, 9.76], [-0.2, 8.59, 9.81], [3.73, 2.14, 9.36], [5.55, 5.41, 9.43], [3.48, 8.74, 9.79], [7.46, 2.18, 9.41], [-2.06, 7.47, 10.26], [2.24, 1.03, 10.39], [0.05, 4.2, 10.27], [1.7, 7.58, 10.21], [5.6, 1.11, 10.15], [3.73, 4.26, 10.15], [5.32, 7.44, 10.23], [9.23, 1.2, 10.24], [7.41, 4.33, 10.15], [-3.4, 7.59, 12.42], [-1.35, 5.28, 12.29], [-0.36, 8.31, 12.26], [0.8, 3.03, 12.45], [1.75, 5.97, 12.3], [2.74, 8.96, 12.31], [3.05, 0.83, 12.56], [3.92, 3.8, 12.47], [4.86, 6.79, 12.46], [0.11, 0.05, 12.46], [6.08, 1.5, 12.45], [6.98, 4.51, 12.46], [9.11, 2.19, 12.46], [-2.1, 8.83, 13.04], [0.01, 6.52, 12.93], [0.96, 9.51, 12.98], [2.16, 4.25, 13.04], [3.09, 7.22, 13.01], [9.62, 0.46, 13.06], [4.37, 2.05, 13.09], [5.25, 5.03, 13.07], [6.15, 8.06, 13.08], [1.3, 1.32, 13.15], [7.39, 2.74, 13.06], [-3.03, 5.8, 13.03], [-0.92, 3.52, 13.04], [-3.01, 5.78, 14.93], [-0.88, 3.52, 14.93], [0.02, 6.52, 14.85], [1.31, 1.3, 15.0], [2.17, 4.27, 14.94], [3.06, 7.25, 14.9], [-2.12, 8.79, 14.93], [4.36, 2.03, 14.98], [5.24, 5.03, 14.96], [6.12, 8.04, 14.96], [0.91, 9.51, 14.9], [7.39, 2.75, 14.95], [9.57, 0.48, 14.95], [-1.7, 7.03, 15.53], [0.43, 4.78, 15.53], [1.32, 7.75, 15.51], [2.62, 2.54, 15.59], [3.49, 5.52, 15.56], [4.37, 8.49, 15.54], [4.81, 0.27, 15.55], [5.67, 3.27, 15.57], [6.54, 6.28, 15.57], [-3.86, 9.3, 15.56], [7.83, 0.99, 15.55], [8.68, 4.02, 15.56], [-0.44, 1.77, 15.56], [8.69, 4.0, 17.46], [-0.45, 1.76, 17.43], [0.43, 4.77, 17.43], [-3.87, 9.29, 17.43], [2.6, 2.54, 17.47], [3.5, 5.53, 17.46], [-1.71, 7.03, 17.43], [4.78, 0.26, 17.45], [5.66, 3.26, 17.45], [6.55, 6.28, 17.46], [1.32, 7.75, 17.42], [7.81, 0.97, 17.45], [4.36, 8.49, 17.42], [-1.3, 5.27, 18.06], [0.83, 3.02, 18.05], [1.74, 6.0, 18.06], [3.04, 0.8, 18.08], [3.92, 3.78, 18.07], [4.83, 6.76, 18.08], [-0.41, 8.27, 18.06], [6.07, 1.5, 18.06], [6.96, 4.5, 18.07], [-3.43, 7.55, 18.05], [2.63, 8.98, 18.04], [9.09, 2.22, 18.09], [0.01, 0.0, 17.98], [0.62, 0.26, 10.63]], "top_of_the_easiest_route_A": [[0.0, 0.0, 22.28], [-1.45, 3.33, 22.35], [-3.43, 6.1, 22.3], [-2.02, 9.36, 22.35], [2.08, 3.74, 22.3], [0.0, 6.51, 22.53], [1.36, 9.69, 22.3], [5.64, 3.26, 22.18], [3.49, 6.84, 22.35], [3.52, 9.18, 0.22], [7.62, 2.18, 0.18], [5.58, 5.51, 0.18], [-4.07, 8.22, 0.22], [0.56, 2.13, 0.22], [-1.73, 5.23, 0.85], [-0.24, 8.65, 0.85], [3.72, 2.08, 0.18], [1.98, 5.65, 0.85], [9.61, 1.35, 1.14], [7.44, 4.28, 1.16], [5.31, 7.64, 1.14], [2.0, 0.78, 1.14], [0.26, 4.25, 1.18], [-2.08, 7.42, 1.18], [5.62, 1.18, 1.16], [3.86, 4.31, 1.16], [1.83, 7.86, 1.18], [9.04, 2.17, 20.0], [0.0, 0.0, 19.83], [0.77, 2.98, 19.95], [-3.44, 7.62, 19.95], [3.0, 0.85, 20.0], [3.9, 3.78, 19.94], [-1.33, 5.28, 19.96], [-0.4, 8.28, 19.96], [6.06, 1.49, 19.94], [6.96, 4.5, 19.94], [1.74, 5.97, 19.96], [2.68, 8.94, 19.95], [4.88, 6.74, 20.0], [-0.99, 3.49, 20.52], [1.18, 1.27, 20.56], [2.13, 4.2, 20.49], [-2.11, 8.88, 20.52], [4.35, 2.07, 20.63], [5.26, 4.96, 20.63], [0.0, 6.51, 20.6], [0.94, 9.51, 20.49], [7.31, 2.73, 20.63], [-3.06, 5.83, 20.49], [3.12, 7.15, 20.52], [9.59, 0.39, 20.56], [6.15, 8.11, 20.56], [-3.87, 8.35, 2.63], [0.16, 1.94, 2.62], [-1.98, 5.03, 2.99], [-0.02, 8.29, 2.97], [3.73, 1.92, 2.6], [1.88, 5.05, 2.96], [3.69, 8.59, 2.66], [7.52, 1.95, 2.61], [5.6, 5.23, 2.62], [5.49, 7.37, 3.4], [9.45, 0.94, 3.39], [7.37, 4.04, 3.48], [-1.96, 7.23, 3.43], [1.93, 0.73, 3.39], [-0.03, 4.0, 3.52], [1.93, 7.28, 3.38], [5.62, 0.74, 3.34], [3.8, 4.0, 3.46], [-0.02, -0.25, 4.21], [9.3, 2.97, 4.33], [7.39, 6.22, 4.24], [3.72, -0.35, 4.26], [1.9, 2.87, 4.27], [-0.02, 6.17, 4.29], [7.54, -0.26, 4.21], [5.59, 2.85, 4.28], [3.76, 6.16, 4.27], [-1.94, 7.17, 5.75], [1.84, 0.64, 5.72], [-0.05, 3.92, 5.82], [1.85, 7.2, 5.72], [5.57, 0.66, 5.71], [3.7, 3.89, 5.77], [5.58, 7.17, 5.73], [9.37, 0.69, 5.74], [7.44, 3.9, 5.8], [-3.8, 6.07, 6.53], [-0.04, -0.46, 6.5], [-1.93, 2.84, 6.61], [-0.04, 6.13, 6.53], [-1.94, 9.31, 6.55], [1.8, 2.79, 6.56], [3.7, 6.06, 6.53], [1.82, 9.36, 6.48], [5.55, 2.78, 6.57], [-3.81, 8.2, 7.33], [-0.06, 1.66, 7.34], [-1.89, 5.0, 7.33], [-0.05, 8.26, 7.33], [3.67, 1.68, 7.35], [1.82, 4.97, 7.25], [3.68, 8.24, 7.23], [7.45, 1.73, 7.32], [5.58, 4.98, 7.24], [-0.02, 6.09, 8.77], [-1.97, 9.21, 8.82], [1.77, 2.62, 8.84], [3.68, 5.92, 8.8], [7.39, -0.49, 8.77], [5.48, 2.68, 8.83], [7.52, 5.94, 8.79], [-0.06, -0.68, 8.78], [-1.9, 2.63, 8.85], [-1.72, 4.92, 9.72], [-3.81, 8.0, 9.77], [-0.13, 1.38, 9.69], [1.75, 4.83, 9.49], [-0.08, 8.24, 9.81], [3.58, 1.54, 9.71], [5.64, 4.86, 9.48], [3.6, 8.11, 9.47], [7.42, 1.68, 9.62], [-1.88, 7.08, 10.17], [1.76, 0.39, 10.21], [0.05, 3.53, 10.31], [1.78, 6.99, 10.17], [5.55, 0.65, 10.25], [3.7, 3.79, 10.16], [5.45, 7.0, 10.18], [9.18, 0.41, 10.19], [7.47, 3.86, 10.2], [-3.47, 7.72, 12.26], [-1.39, 5.3, 12.42], [-0.36, 8.36, 12.24], [0.85, 3.23, 12.54], [1.77, 6.17, 12.42], [2.72, 9.2, 12.41], [3.11, 0.96, 12.33], [3.92, 3.92, 12.48], [4.84, 6.93, 12.45], [0.06, 0.3, 12.35], [6.14, 1.59, 12.46], [6.92, 4.62, 12.47], [9.14, 2.56, 12.55], [-2.11, 8.92, 12.92], [-0.01, 6.6, 12.96], [0.95, 9.6, 13.02], [2.2, 4.44, 13.08], [3.1, 7.42, 13.03], [9.6, 0.74, 13.04], [4.4, 2.16, 13.05], [5.22, 5.16, 13.08], [6.1, 8.25, 12.99], [1.37, 1.47, 13.05], [7.38, 2.87, 13.12], [-3.08, 5.93, 13.0], [-0.81, 3.68, 13.27], [-3.03, 5.88, 14.92], [-0.84, 3.64, 15.07], [0.01, 6.6, 14.89], [1.34, 1.39, 14.94], [2.19, 4.39, 14.98], [3.07, 7.38, 14.92], [-2.13, 8.88, 14.85], [4.37, 2.11, 14.95], [5.23, 5.13, 14.96], [6.11, 8.16, 14.9], [0.9, 9.59, 14.92], [7.38, 2.85, 15.0], [9.57, 0.64, 14.94], [-1.71, 7.12, 15.51], [0.46, 4.88, 15.6], [1.32, 7.84, 15.53], [2.63, 2.63, 15.57], [3.5, 5.63, 15.58], [4.37, 8.63, 15.52], [4.8, 0.34, 15.53], [5.65, 3.36, 15.58], [6.53, 6.39, 15.54], [-3.85, 9.39, 15.51], [7.83, 1.08, 15.56], [8.68, 4.11, 15.59], [-0.41, 1.86, 15.58], [8.68, 4.06, 17.48], [-0.43, 1.81, 17.45], [0.44, 4.84, 17.47], [-3.86, 9.35, 17.41], [2.6, 2.59, 17.46], [3.5, 5.59, 17.47], [-1.71, 7.08, 17.42], [4.77, 0.31, 17.44], [5.65, 3.32, 17.46], [6.55, 6.34, 17.44], [1.32, 7.8, 17.43], [7.81, 1.02, 17.45], [4.37, 8.56, 17.41], [-1.3, 5.32, 18.07], [0.84, 3.06, 18.06], [1.75, 6.06, 18.08], [3.04, 0.84, 18.08], [3.92, 3.83, 18.07], [4.83, 6.82, 18.08], [-0.41, 8.31, 18.06], [6.07, 1.55, 18.06], [6.95, 4.55, 18.07], [-3.43, 7.6, 18.04], [2.64, 9.02, 18.04], [9.09, 2.26, 18.09], [0.02, 0.05, 17.98], [-2.13, 3.82, 11.13]]}, "notes_on_the_results": {"doubts": ["For C as an interstitial, at the interface: at its highest point in either direction the two sides have sheared by 0.7 Å, which one defect couldn't do to a wide interface, so that barrier may depend on the cell's width.", "For C as an interstitial, in the perfect crystal: its lowest form has an atom on another element's site, and might come apart. Such forms weren't sought systematically, so other cells may have one that was missed. In r²SCAN, at the relaxations' settings, it lies 0.82 eV under the lowest relaxed form with none, from which its barriers would be that much lower. Its routes don't pass that form, so its barriers assume equilibrium between the forms, and leaving it may take more.", "For C as an interstitial, in the perfect crystal: its lowest form also has Co of the clean cell over 0.7 Å from any site, as when the guest pushes an atom aside or takes its place."]}, "run_times": ["search for forms and paths on the learned potential PET-MAD, 2 runs (97 to 213 atoms): 3 to 5,629 s each on 16 vCPUs (AMD EPYC, Intel Xeon).", "r²SCAN relaxations of forms, paths and saddles in the DFT code, 56 runs (97 to 213 atoms): 92 to 9,952 s each on 8 vCPUs (AMD EPYC, AMD EPYC 9755, Intel Xeon, Intel Xeon 6975P-C).", "search for forms and paths on the learned potential PET-MAD, 21 runs (97 to 213 atoms): 2 to 4,026 s each on 8 vCPUs (AMD EPYC, Intel Xeon).", "r²SCAN single point, with a search for lower electronic states, in the DFT code, 10 runs (213 atoms): 40 to 72 s each on one H100.", "PBEsol stresses of the perfect crystal, for its lattice, in the DFT code (3 atoms): 6 s on 16 vCPUs (AMD EPYC).", "PBEsol single point, with a search for lower electronic states, in the DFT code, 2 runs (213 atoms): 23 s each on one H100.", "RPBE stresses of the perfect crystal, for its lattice, in the DFT code (3 atoms): 6 s on 16 vCPUs (AMD EPYC).", "RPBE single point, with a search for lower electronic states, in the DFT code, 2 runs (213 atoms): 21 to 31 s each on one H100.", "r²SCAN single point, with a search for lower electronic states, in the DFT code (212 atoms): 608 s on 16 vCPUs (AMD EPYC).", "PBEsol single point, with a search for lower electronic states, in the DFT code (212 atoms): 225 s on 16 vCPUs (AMD EPYC).", "RPBE single point, with a search for lower electronic states, in the DFT code (212 atoms): 487 s on 16 vCPUs (Intel Xeon).", "r²SCAN single point, with a search for lower electronic states, in the DFT code, 5 runs (96 to 97 atoms): 316 to 971 s each on 8 vCPUs (AMD EPYC, AMD EPYC 9755, Intel Xeon).", "PBEsol single point, with a search for lower electronic states, in the DFT code, 3 runs (96 to 97 atoms): 119 to 183 s each on 8 vCPUs (AMD EPYC, AMD EPYC 9755).", "RPBE single point, with a search for lower electronic states, in the DFT code, 3 runs (96 to 97 atoms): 137 to 360 s each on 8 vCPUs (AMD EPYC, AMD EPYC 9755, Intel Xeon)."]}